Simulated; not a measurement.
{"series": "Pairs of Ge on a site of Y with a defect on a site of Y in bixbyite Y2O3, at the charge 0", "what_changes": "the partner", "about": "These values are gathered from the members' own records, and the series may have further members that aren't given here. A pair of members is compared in the methods that have both. The methods disagree on it if two put it in opposite orders, each by more than any stated margin, and it's otherwise too close to tell if one is within that margin. Signs are counted likewise. A percentage is null where the mean size is within the margin. Agreement between methods doesn't show that they're right.", "quantities": [{"quantity": "the relaxation volume, in Å³", "methods_and_checks": ["Plane-wave PAW DFT, from supercells' stresses, with each method on its own lattice. Against measurements, and as a share of their mean size, HSE06 missed the volumes of 12 dopants in Si, Ge, GaAs and diamond by 20% on average, the pressure shifts of 16 levels in Si, Ge, GaAs and InP by 19%, and the traceless dipoles of 6 defects in Si and diamond by 26%, with every clear sign right. Most of those levels' shifts are largely the band's own. No other host was checked, and so no oxide or nitride."], "members": [{"member": "Ca on a site of Y", "HSE06": -7.1, "DD-r²SCAN": -8.0, "r²SCAN": -7.8}, {"member": "Ge on a site of Y", "HSE06": -5.0, "DD-r²SCAN": -6.2, "r²SCAN": -5.9}, {"member": "Hf on a site of Y", "HSE06": -3.7, "DD-r²SCAN": -4.1, "r²SCAN": -4.3}, {"member": "Si on a site of Y", "HSE06": -8.0, "DD-r²SCAN": -9.1, "r²SCAN": -9.0}, {"member": "Zr on a site of Y", "HSE06": -3.0, "DD-r²SCAN": -3.2, "r²SCAN": -3.2}], "agreement": {"margin": 0.7, "all methods": {"on_each_member's_sign": {"agree": 5, "disagree": 0}, "on_each_pair's_order": {"agree": 9, "disagree": 0, "too_close_to_tell": 1}}, "DD-r²SCAN against HSE06": {"on_each_member's_sign": {"agree": 5, "disagree": 0}, "on_each_pair's_order": {"agree": 9, "disagree": 0, "too_close_to_tell": 1}, "mean_difference": -0.76, "mean_absolute_difference_as_percent_of_the_mean_size": 14.2, "mean_absolute_difference_in_changes_between_members_as_percent_of_their_mean_size": 20.1}, "r²SCAN against HSE06": {"on_each_member's_sign": {"agree": 5, "disagree": 0}, "on_each_pair's_order": {"agree": 9, "disagree": 0, "too_close_to_tell": 1}, "mean_difference": -0.68, "mean_absolute_difference_as_percent_of_the_mean_size": 12.7, "mean_absolute_difference_in_changes_between_members_as_percent_of_their_mean_size": 14.2}}}]}